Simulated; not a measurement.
{"formula": "Ca2SiN2", "space_group": "Cmce", "property": "plasma frequency and Fermi velocity", "method": {"name": "r²SCAN", "program": "The DFT code and BoltzTraP2 26.3.1", "known_error": "In our tests on 28 metals, its plasma frequencies missed the measured ones by 13% in the median and were mostly too high, most of all in the magnets Fe and FeSn, at 1.7 and 2.6 times the measured."}, "caution": "Some of these results are doubtful; see the notes after them.", "values": {"plasma_frequency_eV": null, "rms_fermi_velocity_1e5_m_per_s": null, "resistivity_times_mean_free_path_1e-16_ohm_m2": null}, "structure": {"cell": {"a": 4.98, "b": 10.715, "c": 11.341}, "sites": [["Ca", "8f", 0, 0.0496, 0.1399], ["Ca", "8f", 0, 0.1417, 0.562], ["Si", "8f", 0, 0.2355, 0.321], ["N", "8f", 0, 0.0783, 0.3579], ["N", "8f", 0, 0.1591, 0.9348]], "relaxed_in": "r²SCAN", "starting_structure": "a guess, made by putting other elements into a known structure and scaling its cell"}, "ground_state": {"method": "r²SCAN", "program": "dft", "energy_above_hull_meV_per_atom": 64, "magnetic_order": "none"}, "notes_on_the_results": {"notes": ["The sums over the Fermi surface are at 300 K, without spin–orbit coupling. The plasma frequency is Drude's, unscreened. All electrons are taken to have one mean free path λ, which isn't calculated. Correlations that make electrons heavier are left out. The figures below failed a check, so they are only a guide, and aren't given as values.", "The plasma frequency is 1.58 eV along a, 0.77 along c and 0.29 along b, with a root mean square of 1.03. The root-mean-square velocity is 4.12 × 10⁵ m/s. On their own k-mesh, these sums have 0.036 states per eV and atom at the Fermi level.", "The resistivity times λ is 96.0 × 10⁻¹⁶ Ω m² along a, 330 along c and 1500 along b, with a harmonic mean of 213. A product of over 999 isn't given as a value, since it is only rough, and the k-mesh's noise can make it far too low.", "These figures aren't settled: between the two densest k-meshes that were used, the lowest, the middle and the highest plasma frequency differ by 0.02, 0.04 and 0.11 eV, and their root mean square by 6%.", "These figures fail our check of the slopes at some points, where the interpolated ones are about 7% too shallow.", "The remaining notes are on the crystal's structure and ground state.", "The ground state's bands, in r²SCAN, touch or overlap only slightly, and that functional can close a real gap."]}, "run_times": {"this_property": ["r²SCAN single point with band energies, 27 runs (20 atoms, 180 k-points): from 16 s (bands at 59 k-points) to 86 s (bands at 1,483 k-points) on 16 vCPUs (AMD EPYC), summing to 24 min.", "BoltzTraP2, band interpolation and Boltzmann transport, 5 runs (20 atoms, 4 bands): from 2 s (59 irreducible k-points) to 19 s (2,106 irreducible k-points) on 4 vCPUs (Intel Xeon), summing to 29 s.", "BoltzTraP2, band interpolation and Boltzmann transport, 2 runs (20 atoms, 4 bands): 1.7 min (5,935 irreducible k-points) and 20 min (16,227 irreducible k-points) on 32 vCPUs (Intel Xeon).", "Together these used 18 vCPU-hours."]}}